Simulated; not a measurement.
{"series": "Ideal strengths of B2 CoFe", "what_changes": "the load", "about": "These values are gathered from the members' own records, and the series may have further members that aren't given here. A pair of members is compared in the methods that have both. The methods disagree on it if two put it in opposite orders, each by more than any stated margin, and it's otherwise too close to tell if one is within that margin. Signs are counted likewise. A percentage is null where the mean size is within the margin. Agreement between methods doesn't show that they're right.", "quantities": [{"quantity": "the peak stress, in GPa", "methods_and_checks": [{"for": ["tension along [1 0 0]", "tension along [1 1 0]", "tension along [1 1 1]"], "about": "The ideal strength is the first peak of the true stress against the engineering strain, along a path that keeps the cell's periodicity and the symmetry that the load leaves. It is an upper bound for a crystal with no defects, and real ones usually fail far below it. Each functional followed its own path in VASP 6.6.1 (a patched build). On the cases calculated so far, the main method missed its check against published measurements, most of them taken from abstracts or at second hand: the limit in tension should be at least the strength of the best whiskers, nanowires and sheets, and was 2.4 times that at the median of 31 axes. But it was over 10% below in 5, mostly fcc metals along [1 1 0], whose measurements are themselves doubtful. Over all, the order was right in 84% of the pairs whose measurements differ by over 30%."}, {"for": ["shear on (1 1 0) along [0 0 1]", "shear on (1 1 0) along [1 -1 1]", "shear on (1 1 2) along [-1 -1 1]"], "about": "The ideal strength is the first peak of the true stress against the engineering strain, along a path that keeps the cell's periodicity and the symmetry that the load leaves. It is an upper bound for a crystal with no defects, and real ones usually fail far below it. Each functional followed its own path in VASP 6.6.1 (a patched build). On the cases calculated so far, the main method missed its check against published measurements, most of them taken from abstracts or at second hand: a crystal's lowest limit in shear differed from the stress at an indenter's first pop-in by 38% (1.9 GPa) at the median of 22 crystals, and was the higher in 12, and the order was right in 83% of the pairs whose measurements differ by over 30%."}], "members": [{"member": "tension along [1 0 0]", "note": "The functionals peak at very different strains, so they may not fail in the same way.", "PBEsol": 10.3, "r2SCAN": 22.9, "RPBE": 12.0}, {"member": "tension along [1 1 0]", "note": "In PBEsol the path becomes unstable at about 13.4% strain and 30.1 GPa, which is 78% of its highest stress, by a long elastic wave that runs along about (0, -1, 0) in x, y and z and moves the atoms along (0, 0, 1). Beyond that the crystal would leave this path. It may fail there, or turn into a less symmetric form that carries more, which wasn't followed.", "PBEsol": 38.8, "r2SCAN": 41.1, "RPBE": 32.4}, {"member": "tension along [1 1 1]", "note": "In PBEsol the path becomes unstable at about 19.4% strain and 29.6 GPa, which is 96% of its highest stress, by a soft phonon at q = (0, 0.5, 0.5). Beyond that the crystal would leave this path. It may fail there, or turn into a less symmetric form that carries more, which wasn't followed.", "PBEsol": 30.7, "r2SCAN": 31.7, "RPBE": 25.4}, {"member": "shear on (1 1 0) along [0 0 1]", "note": "In PBEsol the path becomes unstable at about 18.2% strain and 19.3 GPa, which is 93% of its highest stress, by a soft phonon at q = (0.5, 0.5, 0). Beyond that the crystal would leave this path. It may fail there, or turn into a less symmetric form that carries more, which wasn't followed.", "PBEsol": 20.7, "r2SCAN": 21.5, "RPBE": 17.5}, {"member": "shear on (1 1 0) along [1 -1 1]", "PBEsol": 7.79, "r2SCAN": 13.5, "RPBE": 8.47}, {"member": "shear on (1 1 2) along [-1 -1 1]", "PBEsol": 6.63, "r2SCAN": 12.3, "RPBE": 7.43}], "agreement": {"margin": 0.2, "all methods": {"on_each_member's_sign": {"agree": 6, "disagree": 0}, "on_each_pair's_order": {"agree": 14, "disagree": 1}}, "r2SCAN against PBEsol": {"on_each_member's_sign": {"agree": 6, "disagree": 0}, "on_each_pair's_order": {"agree": 14, "disagree": 1}, "mean_difference": 4.68, "mean_absolute_difference_as_percent_of_the_mean_size": 24.4, "mean_absolute_difference_in_changes_between_members_as_percent_of_their_mean_size": 31.9}, "RPBE against PBEsol": {"on_each_member's_sign": {"agree": 6, "disagree": 0}, "on_each_pair's_order": {"agree": 15, "disagree": 0}, "mean_difference": -1.95, "mean_absolute_difference_as_percent_of_the_mean_size": 15.7, "mean_absolute_difference_in_changes_between_members_as_percent_of_their_mean_size": 26.1}}}, {"quantity": "the strain at the peak, in per cent", "methods_and_checks": [{"for": ["tension along [1 0 0]", "tension along [1 1 0]", "tension along [1 1 1]"], "about": "The ideal strength is the first peak of the true stress against the engineering strain, along a path that keeps the cell's periodicity and the symmetry that the load leaves. It is an upper bound for a crystal with no defects, and real ones usually fail far below it. Each functional followed its own path in VASP 6.6.1 (a patched build). On the cases calculated so far, the main method missed its check against published measurements, most of them taken from abstracts or at second hand: the limit in tension should be at least the strength of the best whiskers, nanowires and sheets, and was 2.4 times that at the median of 31 axes. But it was over 10% below in 5, mostly fcc metals along [1 1 0], whose measurements are themselves doubtful. Over all, the order was right in 84% of the pairs whose measurements differ by over 30%."}, {"for": ["shear on (1 1 0) along [0 0 1]", "shear on (1 1 0) along [1 -1 1]", "shear on (1 1 2) along [-1 -1 1]"], "about": "The ideal strength is the first peak of the true stress against the engineering strain, along a path that keeps the cell's periodicity and the symmetry that the load leaves. It is an upper bound for a crystal with no defects, and real ones usually fail far below it. Each functional followed its own path in VASP 6.6.1 (a patched build). On the cases calculated so far, the main method missed its check against published measurements, most of them taken from abstracts or at second hand: a crystal's lowest limit in shear differed from the stress at an indenter's first pop-in by 38% (1.9 GPa) at the median of 22 crystals, and was the higher in 12, and the order was right in 83% of the pairs whose measurements differ by over 30%."}], "members": [{"member": "tension along [1 0 0]", "note": "The functionals peak at very different strains, so they may not fail in the same way.", "PBEsol": 11.2, "r2SCAN": 19.2, "RPBE": 13.2}, {"member": "tension along [1 1 0]", "note": "In PBEsol the path becomes unstable at about 13.4% strain and 30.1 GPa, which is 78% of its highest stress, by a long elastic wave that runs along about (0, -1, 0) in x, y and z and moves the atoms along (0, 0, 1). Beyond that the crystal would leave this path. It may fail there, or turn into a less symmetric form that carries more, which wasn't followed.", "PBEsol": 25.0, "r2SCAN": 22.5, "RPBE": 27.5}, {"member": "tension along [1 1 1]", "note": "In PBEsol the path becomes unstable at about 19.4% strain and 29.6 GPa, which is 96% of its highest stress, by a soft phonon at q = (0, 0.5, 0.5). Beyond that the crystal would leave this path. It may fail there, or turn into a less symmetric form that carries more, which wasn't followed.", "PBEsol": 27.5, "r2SCAN": 27.5, "RPBE": 27.5}, {"member": "shear on (1 1 0) along [0 0 1]", "note": "In PBEsol the path becomes unstable at about 18.2% strain and 19.3 GPa, which is 93% of its highest stress, by a soft phonon at q = (0.5, 0.5, 0). Beyond that the crystal would leave this path. It may fail there, or turn into a less symmetric form that carries more, which wasn't followed.", "PBEsol": 24.5, "r2SCAN": 24.5, "RPBE": 24.5}, {"member": "shear on (1 1 0) along [1 -1 1]", "PBEsol": 16.2, "r2SCAN": 21.0, "RPBE": 17.5}, {"member": "shear on (1 1 2) along [-1 -1 1]", "PBEsol": 17.5, "r2SCAN": 22.3, "RPBE": 18.7}], "agreement": {"margin": 2.0, "all methods": {"on_each_member's_sign": {"agree": 6, "disagree": 0}, "on_each_pair's_order": {"agree": 9, "disagree": 0, "too_close_to_tell": 6}}, "r2SCAN against PBEsol": {"on_each_member's_sign": {"agree": 6, "disagree": 0}, "on_each_pair's_order": {"agree": 10, "disagree": 0, "too_close_to_tell": 5}, "mean_difference": 2.52, "mean_absolute_difference_as_percent_of_the_mean_size": 16.5, "mean_absolute_difference_in_changes_between_members_as_percent_of_their_mean_size": 62.4}, "RPBE against PBEsol": {"on_each_member's_sign": {"agree": 6, "disagree": 0}, "on_each_pair's_order": {"agree": 12, "disagree": 0, "too_close_to_tell": 3}, "mean_difference": 1.17, "mean_absolute_difference_as_percent_of_the_mean_size": 5.7, "mean_absolute_difference_in_changes_between_members_as_percent_of_their_mean_size": 16.2}}}]}